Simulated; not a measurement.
{"formula": "Ag2V2O7", "space_group": "Fdd2", "property": "magnetic ground state among collinear orders", "method": {"name": "r²SCAN", "program": "dft", "known_error": "On insulators without a U in our tests, it told rightly whether a magnet has a net moment or is an antiferromagnet in 124 of 135, missed measured ordered moments by 0.4 μB on average, and gave an order to 9 of 22 that really have none. Its competing phases and elements may have used any of our builds. Put on one zero, their energies agreed within 0.13 meV per atom in nine of ten, but about one magnetic run in fifty ended in another state."}, "notes": ["The moments are spins alone, and a site's is that within a sphere whose radius is about 0.4 of its atom's shortest bond.", "A label such as O2 counts that element's sites, in the structure's order."], "caution": "Some of these results are doubtful; see the notes after them.", "structure": {"cell": {"a": 8.463, "b": 22.087, "c": 6.755}, "sites": [["Ag", "16b", 0.0976, 0.0774, 0], ["V", "16b", 0.1024, 0.3008, 0.7327], ["O", "8a", 0, 0, 0.4033], ["O", "16b", 0.0623, 0.2386, 0.2782], ["O", "16b", 0.0732, 0.3518, 0.537], ["O", "16b", 0.0822, 0.0853, 0.6882]], "relaxed_in": "r²SCAN", "starting_structure": "a guess, made by putting other elements into another crystal's structure, and relaxing or resizing it with learned potentials"}, "values": {"magnetic_order": "antiferromagnetic", "kind_of_order_is_decided_in_this_method": true, "net_moment_μB_per_formula_unit": 0.0, "site_moments_μB": {"Ag": [0.39, -0.39], "O2": [0.06, -0.06], "O4": [0.07, -0.07]}, "list_of_orders": [{"order": "the ground state's order (spins opposed in all of the Ag–Ag pairs at 3.40 Å and all at 3.88 Å)", "energy_meV_per_magnetic_atom": -26}, {"order": "spins opposed in half of the Ag–Ag pairs at 3.40 Å and none at 3.88 Å", "energy_meV_per_magnetic_atom": -18.9}, {"order": "spins opposed in none of the Ag–Ag pairs at 3.40 Å and all at 3.88 Å", "energy_meV_per_magnetic_atom": -17.8}, {"order": "spins opposed in 1/4 of the Ag–Ag pairs at 3.40 Å and none at 3.88 Å", "energy_meV_per_magnetic_atom": -12.9}, {"order": "parallel spins", "energy_meV_per_magnetic_atom": 0}]}, "ground_state": {"method": "r²SCAN", "program": "dft", "energy_above_hull_meV_per_atom": 63}, "notes_on_the_results": {"notes": ["By their coarse meshes of k-points, the list's energies can be several meV off.", "Another structure of this formula, one built by analogy with a form of Cu₂V₂O₇, in space group C2/c, lies 9 meV per atom below the crystal.", "Spins are opposed in all of the Ag–Ag pairs at 3.43 Å and in all at 3.80 Å. The spins form alternating (100) layers, 2.1 Å apart.", "This is the lowest state found from 19 collinear starts. The list's distances and energies, per Ag, are from rougher runs with fewer k-points, on the structure relaxed from parallel spins. With the two compared states relaxed and with the full k-points, this state lies 32 meV per Ag below parallel spins. The list leaves out further states, from −12.6 up. In the list, the state at 0 is a metal.", "Without a U, the gap in r²SCAN of a compound with moments on an open d shell can be several times too narrow."]}}